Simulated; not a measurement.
{"reaction": "Hf(CH3)2Cp2 + Si(O)(OSiH3)2 → Hf(OSi(OSiH3)2(cyclo[CHCHCHCHCH]))(CH3)2Cp", "site": "Si(O)(OSiH3)2 stands for a silanone, which is an Si=O. The surface is silica.", "what": "Addition across Si=O. It breaks Hf–C, and makes Hf–O and Si–C.", "abbreviations": {"Cp": "cyclopentadienyl, C5H5"}, "about": "In area-selective deposition, unwanted growth often starts at a few sites or flaws of the surface that should stay bare. This is one first reaction at such a site, of a precursor, a fragment of one, an inhibitor, a co-reactant or a by-product. The second reactant is a small molecule that stands for one site of a surface, and its other groups only cap the bonds that would go on into the solid. It's free in the gas, so it lacks the solid's stiffness, crowding and neighbouring sites, and a cap that bends round and binds can set a value or a trend. Each molecule is taken as a monomer, though some dimerise, as many of Al's do. The entropies and rates are those of two free molecules, so they don't give a chance of sticking to a surface. The reaction was listed by rule, so the same pair may react faster in another way, and its molecules may never have been made. A complex may be held by a cap, and needn't be the lowest. Formulas show which atoms were joined at the start, and no multiple bonds.", "method": {"program": "PySCF 2.15.1, in Gaussian basis sets with density fitting. Elements beyond Kr have scalar-relativistic core potentials, and lighter ones no relativity.", "search": "The learned potential OrbMol-v2 searched each molecule's shapes, conformers and spins. It sought the path from random guesses with the bonds half made, and by drawing the free molecules together, and followed each saddle down on both sides. Isomers of one complex are taken to interconvert freely.", "structures": "The lowest few forms of each molecule and the lowest path's saddles were relaxed in ωB97X-D3(BJ), in def2-TZVP with def2-SVP on C and H. So were that path's intermediates, and the reactants' complex and the deepest one where the potential binds them by over 34 kJ/mol, in one whole spin. That functional also gave the harmonic vibrations (by finite differences), the dipoles, the Mayer bond orders and the Hirshfeld charges, whose free atoms are spherical, spin-restricted Hartree–Fock ones.", "energies": "Single points on those structures in def2-TZVPD, with no counterpoise correction. ωB97M-V is the main method, and each molecule has the spin that is lowest in it. Open shells are unrestricted, and so is a singlet saddle, pair's complex or molecule with a partly filled d shell, where ωB97X-D3(BJ) finds that lower. Those states were tested for stability only in that functional, from which the others start. The d⁰ molecules of Cr, Ru and Os were tested too, unless a doubt says otherwise, but are taken as open shells only where all four functionals prefer that by 8 kJ/mol or more, since exact exchange favours it. Other singlet molecules are restricted and untested. r²SCAN has no exact exchange, and usually puts barriers too low. Spin–orbit coupling is left out, but for the levels of free O, OH and halogen atoms, which are from separate first-order PBE0 runs in our DFT code.", "thermal_terms": "Ideal gases at 1 bar, of rigid rotors with unscaled harmonic vibrations, each in one conformer. The entropy of modes under about 100 cm⁻¹ is damped by Grimme's formula. All the methods share these terms.", "rates": "Transition-state theory from the free reactants over each saddle, with Eckart's tunnelling. That is in series with their meeting, as hard spheres 5 Å across, and with the products' parting, by detailed balance with such a meeting (or for a single product, with its falling apart at kT/h). They're forward rates, in the limit of high pressure, with any complex in a steady state. An error of 10 kJ/mol changes one eightfold at 300 °C. The shared entropies' error can be tenfold too, and isn't in the spread."}, "known_errors": ["Against measurements on small molecules, ωB97M-V missed three of our five marks. Its reaction enthalpies are off by 7 kJ/mol on average (8%) in 27 cases with no transition metal, which passed, and by 20 (24%) in 14 with one, which missed. Its 16 rates of abstraction are off threefold on average, which passed. Its 12 other rates are off twentyfold, and their changes between like cases by 106%, which missed. The worst are its only two of transition metals: Ti(NMe2)4 with NH3 is ten million times too slow, for no known reason, and Fe(CO)4 with H2, which changes spin, 20,000 times too fast. Its 20 activation energies are off by 7 kJ/mol (42%), which missed. In that order CCSD(T), which lacks that Ti case, is off by 6%, 16%, elevenfold, eightfold and 21%. Four more cases have no calculated rate. Nearly all the rates are of silanes and germanes, and none is of Mo, W, Ru, Rh or Ir, nor of an exchange between centres, a silylation, an addition to an oxo or a transfer of O.", "In 47 random cases with a rate, most of them small, a separate search from other random starts gave one over ten times higher in 1 (2%), by 300,000 times, and over ten times lower in 2.", "DFT refines only the potential's lowest saddle for a stage, unless that fails. ", "No site's model was checked against a measurement on a surface. So a small difference between two sites may be chance."], "molecules": {"Hf(CH3)2Cp2": {"spin": "singlet", "reacting_bonds": ["Hf–C 2.50 Å, order 0.35; summed over that group's 5 donor atoms, 1.67"], "charges_e": ["Hf +0.53"], "dipole_D": 1.9, "symmetry_number": 2}, "Si(O)(OSiH3)2": {"spin": "singlet", "dipole_D": 2.97, "symmetry_number": 2}, "Hf(OSi(OSiH3)2(cyclo[CHCHCHCHCH]))(CH3)2Cp": {"spin": "singlet", "reacting_bonds": ["Hf–O 1.96 Å, order 0.90", "Si–C 1.88 Å, order 0.97"], "charges_e": ["Hf +0.68", "Si +0.55"], "dipole_D": 1.77, "symmetry_number": 1}}, "the_parted_bond_in_the_product": "Hf–C 3.88 Å, order 0.03", "reaction_enthalpy_at_298_K_kJ_mol": {"ωB97M-V": -234.9, "PW6B95-D3(BJ)": -226.0, "PBE0-D3(BJ)": -241.4, "r²SCAN-D4": -235.9, "range": "15.4 kJ/mol, 7% of their mean size", "signs": "agree"}, "of_which_zero_point_kJ_mol": -1.9, "reaction_entropy_at_298_K_J_mol_K": -169.5, "ωB97M-V_reaction_free_energy_at_1_bar_kJ_mol": {"100 °C": -170.4, "200 °C": -151.8, "300 °C": -133.2, "400 °C": -114.7}, "paths": [{"whole_spin": "singlet", "tries": 224, "path": "The lowest found. A lower one may exist.", "stages": [{"saddle_between": "the reactants' complex and the product, by descents in DFT", "imaginary_mode_cm-1": "70i", "enthalpy_over_the_free_reactants_at_298_K_kJ_mol": {"ωB97M-V": -18.8, "PW6B95-D3(BJ)": -25.8, "PBE0-D3(BJ)": -11.7, "r²SCAN-D4": -13.3, "range": "14.1 kJ/mol, 81% of their mean size", "signs": "agree"}, "of_which_zero_point_kJ_mol": 7.1, "entropy_at_298_K_J_mol_K": -211.9, "parting": ["Hf–C 2.56 Å, order 0.32; summed over that group's 5 donor atoms, 1.40"], "forming": ["Hf–O 2.68 Å, order 0.21", "Si–C 2.78 Å, order 0.11"], "charge_on_the_first_reactants_atoms_e": -0.01, "structure_Å": "Hf 0.00 0.00 0.00; C -0.84 -1.19 -1.76; H -1.17 -0.51 -2.56; H -0.06 -1.84 -2.20; H -1.70 -1.84 -1.51; C 1.39 0.76 -1.64; H 1.56 -0.04 -2.38; H 2.38 1.08 -1.27; H 0.94 1.60 -2.21; C 0.30 -2.46 0.55; H -0.26 -3.20 -0.02; C -0.12 -1.83 1.74; H -1.06 -2.01 2.26; C 0.90 -0.92 2.14; H 0.88 -0.26 3.00; C 1.96 -1.03 1.20; H 2.87 -0.43 1.21; C 1.59 -1.96 0.21; H 2.17 -2.23 -0.67; C -2.15 0.59 1.27; H -2.46 -0.08 2.07; C -2.52 0.50 -0.09; H -3.16 -0.27 -0.53; C -1.92 1.56 -0.79; H -2.00 1.76 -1.86; C -1.17 2.32 0.14; H -0.74 3.30 -0.11; C -1.31 1.72 1.42; H -0.85 2.04 2.35; O 1.66 1.77 1.14; Si 1.42 3.18 0.63; O 0.87 4.36 1.56; Si 0.28 4.64 3.09; H 1.00 5.81 3.64; H -1.17 4.93 2.97; H 0.49 3.44 3.94; O 1.88 3.84 -0.73; Si 2.79 3.84 -2.12; H 3.89 2.86 -2.01; H 1.92 3.57 -3.28; H 3.36 5.21 -2.23"}], "lowest_complexes_found": [{"what": "the reactants' complex", "enthalpy_over_the_free_reactants_at_298_K_kJ_mol": {"ωB97M-V": -45.6, "PW6B95-D3(BJ)": -44.8, "PBE0-D3(BJ)": -49.6, "r²SCAN-D4": -49.1, "range": "4.8 kJ/mol, 10% of their mean size", "signs": "agree"}, "entropy_at_298_K_J_mol_K": -184.4, "parting": ["Hf–C 2.50 Å, order 0.26; summed over that group's 5 donor atoms, 1.45"], "forming": ["Hf–O 5.25 Å, order 0.00", "Si–C 2.29 Å, order 0.33"], "charge_on_the_first_reactants_atoms_e": 0.33}]}], "rates": {"°C": [100, 200, 300, 400], "log10_rate_constant_cm3_per_molecule_and_s": {"ωB97M-V": [-14.9, -15.2, -15.5, -15.6], "PW6B95-D3(BJ)": [-13.9, -14.5, -14.8, -15.0], "PBE0-D3(BJ)": [-15.9, -16.0, -16.1, -16.1], "r²SCAN-D4": [-15.6, -15.9, -16.0, -16.0], "range": [2.0, 1.5, 1.3, 1.1]}, "ωB97M-V_log10_chance_per_collision": [-5.2, -5.6, -5.9, -6.1], "ωB97M-V_limited_at_300_°C_by": "a saddle", "ωB97M-V_tunnelling_factor_at_the_highest_saddle": [1.0, 1.0, 1.0, 1.0]}, "doubts": ["Some of these results are doubtful; see the notes after them."], "notes_on_the_results": {"doubts": ["Its highest saddle lies below the free reactants in electronic energy, where transition-state theory overstates the rate. No barrier was sought on the way into the complex before it."]}, "run_times": ["search over shapes, conformers and spins, with the learned potential OrbMol-v2, 2 runs (29 to 41 atoms): 193 to 423 s each on 16 vCPUs (AMD EPYC).", "ωB97X-D3(BJ) relaxations and vibrations, and single points in four functionals, in PySCF, 2 runs (12 to 29 atoms): 532 to 4,411 s each on 8 vCPUs (AMD EPYC).", "search over shapes, conformers and spins, with the learned potential OrbMol-v2 (12 atoms): 47 s on 4 vCPUs (AMD EPYC).", "ωB97X-D3(BJ) relaxations and vibrations, and single points in four functionals, in PySCF (41 atoms): 11,610 s on 32 vCPUs (AMD EPYC).", "search for a reaction's path, with the learned potential OrbMol-v2, 2 runs (41 atoms): 3,485 to 4,542 s each on 16 vCPUs (AMD EPYC).", "ωB97X-D3(BJ) saddle search and vibrations, and single points in four functionals, in PySCF (41 atoms): 23,197 s on 32 vCPUs (AMD EPYC).", "ωB97X-D3(BJ) relaxation of a complex, its vibrations, and single points in four functionals, in PySCF (41 atoms): 10,302 s on 32 vCPUs (AMD EPYC)."]}